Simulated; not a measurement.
{"material": "Fm-3m Ca(111) on P6₃/mmc InSe(0001)", "family": "metals on semiconductors and insulators", "design": {"substrate": "InSe", "film": "Ca", "fit": 1}, "method": "One abrupt interface between two stoichiometric slabs in vacuum, at 0 K, with the film strained to the substrate. Indices are on the axes of each space group's standard setting. Each crystal was relaxed beforehand in r²SCAN+rVV10 in VASP. The learned potential PET-MAD ranked its faces and endings, and with D3 chose the arrangement, and but for magnetic metals and some other magnets set the film's thinning and inner displacements and each slab's far face, which DFT holds as they are. r²SCAN+rVV10 in our DFT code (PAW, 480 eV, dipole correction) relaxed up to 6 Å on each side of the interface, and the same atoms of each slab alone, for up to three pairs of endings. The values are those of the pair with the highest work of separation less the cost of its two cuts, which is the potential's less what the bare slabs gain in DFT. Band edges are those of the unstrained bulk crystals in HSE06, plus any spin–orbit shift from r²SCAN in VASP, lined up by the atoms' potentials in each slab's middle, and followed to the interface along any field there.", "check_against_measurements": {"summary": "The barriers were compared with published measurements on 249 pairs, whatever face was measured and with a pair's two barriers related by its measured gap, and were 0.45 eV off for electrons and 0.53 for holes (root mean square), with the largest misses on wide gaps. Their differences between two substrates under one metal beat predicting none, though for electrons only narrowly without the gaps of over 5 eV, but those between two metals on one substrate didn't: they were 0.44 eV off against 0.38, though 70% of those measured at 0.2 eV or more had the right sign. The works were compared with those of 62 pairs, mostly from liquid drops on ceramics or glass and then raised by 28% (the median by which the solid metals' calculated surface energies exceed their liquids' measured surface tensions), and were 0.76 J/m² too high on average, most of all on nitrides, SiC and diamond, and their differences were worse than predicting none (1.04 against 0.54 J/m²). The dipole is unchecked. Where two metals' barriers were calculated to differ by 0.65 eV or more, the measured difference was typically a third of that, so a ranking of metals is the calculation's, and may not hold in real contacts. The 25 electron barriers that were calculated at 0.6 eV or less, with 1.5 eV or more for holes, were 0.5 eV too low on average. About a fifth of the library was added after this comparison: most of its magnets, ordered alloys and semimetals, every crystal of over 24 atoms, and those with Pr, Nd or a noble gas. Eleven electron barriers with those metals, seven of them Cr's, were then 0.77 eV off, or 0.43 without Cr on BN, which was 2.2 eV too low. Three more were stopped unfinished.", "properties": {"electron barrier": {"bar": "missed, with an error in a change of substrate of 0.63 eV, against a bar of 0.40 and 1.31 for predicting no change", "least_change_taken_as_resolved": "0.65 eV"}, "hole barrier": {"bar": "missed, with an error in a change of substrate of 0.80 eV, against a bar of 0.40 and 1.71 for predicting no change", "least_change_taken_as_resolved": "0.8 eV"}}, "failed": {"a barrier's change between two metals on one substrate": "an error of 0.44 eV, against a bar of 0.40 and 0.38 for predicting no change", "work of separation": "an error in a change of 1.04 J/m², against a bar of 0.45 and 0.54 for predicting no change"}}, "known_limit": "Against measurements of liquid metals on crystals with a gap, this method's works of separation did worse than predicting no change. They are those of ideal, clean faces, and can be many times the measured ones, above all on diamond, SiC and nitrides.", "warnings": ["Nothing tests how far the two crystals would react in time, or whether this interface could be grown. Other faces, endings or oxygen contents can give very different values."], "caution": "Some of these results are doubtful; see the notes after them.", "substrate": {"formula": "InSe", "space_group": "P6_3/mmc", "lattice_lengths_A": [4.026, 4.026, 16.911], "face": "(0001)", "cells_in_the_ending": 1, "outer_planes_before_relaxing": "Se, In at 1.3 Å", "on_the_relaxed_bare_face": "each element's outermost atom lies at a depth of 0.0 Å for Se and 1.3 Å for In", "hse06_gap_eV": 1.12, "r2scan_rvv10_gap_without_spin_orbit_coupling_eV": 0.81, "spin_orbit_coupling_included": true, "bare_ionisation_energy_eV": 5.69, "bare_electron_affinity_eV": 4.57}, "film": {"formula": "Ca", "space_group": "Fm-3m", "lattice_lengths_A": [5.555, 5.555, 5.555], "face": "(111)", "cells_in_the_ending": 1, "outer_planes_before_relaxing": "Ca, Ca at 3.2 Å", "note": "The lattice lengths are the unstrained crystal's, and the bare levels the strained film's.", "bare_work_function_eV": 3.01}, "fit": "1 cell of Ca(111) on 1 of InSe(0001), with [1-10] along [11-20], in 14.0 Å² and 16 atoms; the film is strained by +2.5% and +2.5% in the plane and −0.7% along its normal", "values": {"electron_barrier_eV": 0.94, "hole_barrier_eV": 0.18, "work_of_separation_J_per_m2": 1.92, "shortest_distance_across_A": 2.82, "interface_dipole_eV": -2.5}, "standard_errors": {"electron_barrier_eV": 0.2, "hole_barrier_eV": 0.2, "interface_dipole_eV": 0.2}, "definitions": {"electron_barrier_eV": "The substrate's conduction edge less the Fermi level.", "hole_barrier_eV": "The Fermi level less the substrate's valence edge.", "work_of_separation_J_per_m2": "The energy to part the interface into two relaxed slabs, with the film still strained.", "shortest_distance_across_A": "The shortest distance between an atom of the substrate and one of the film.", "interface_dipole_eV": "How far joining raises the film's levels against the substrate's, from where a common vacuum level puts them.", "standard_errors": "Rough allowances for tied endings, a field in a slab, charge in r²SCAN's bands or a semimetal's gap on the k-mesh. They aren't statistical, and leave out the method's own error."}, "search": ["the learned potential PET-MAD, with D3's dispersion, relaxed 32 placings, and has a work of separation of 1.80 J/m² for this one", "InSe ends, before relaxing and in one cell of its face, in Se, In at 1.3 Å"], "other_endings": [], "bonding": "shortest distance across 2.82 Å (Ca–Se, the film's atom first); contacts within 1.17 times their covalent radii and 0.7 Å of both atoms' shortest: Ca–Se 21.4 per nm² at 2.82 Å", "structure": {"cell_A": [[4.026, 0.0, 0.0], [-2.013, 3.486, 0.0], [0.0, 0.0, 48.0]], "symbols": "Se In In Se Se In In Se Se In In Se Ca Ca Ca Ca", "substrate_atoms": 12, "positions_from_the_learned_potential_A": [[0.01, 2.33, 7.1], [2.02, 1.17, 8.37], [2.01, 1.16, 11.16], [0.0, 2.32, 12.43], [2.01, 1.16, 15.56], [0.0, 2.32, 16.83], [0.0, 2.32, 19.62], [2.01, 1.16, 20.89], [0.0, 2.32, 24.02], [2.01, 1.17, 25.34], [0.07, 2.39, 27.66], [0.04, 0.0, 29.71], [2.06, 1.17, 40.9], [0.05, 2.33, 37.79], [0.05, 0.01, 34.62], [2.06, 1.16, 31.27]], "relaxed_positions_A": [[0.01, 2.33, 7.1], [2.02, 1.17, 8.37], [2.01, 1.16, 11.16], [0.0, 2.32, 12.43], [2.01, 1.16, 15.56], [0.0, 2.32, 16.83], [0.0, 2.32, 19.62], [2.01, 1.16, 20.89], [0.0, 2.32, 24.02], [2.02, 1.17, 25.36], [0.05, 2.32, 27.66], [0.05, 0.01, 29.66], [2.06, 1.18, 40.93], [0.05, 2.33, 37.81], [0.05, 0.01, 34.6], [2.06, 1.17, 31.26]], "largest_force_eV_per_A": 0.042}, "notes_on_the_results": {"warnings": ["The Fermi level has reached r²SCAN's own valence band, whose carriers hold it back, so the barriers are less sure. The edges are read just behind the relaxed atoms.", "The joined cell has rearranged, moving an atom of In in InSe by 2.4 Å, and another search could end elsewhere."]}, "run_times": ["structure search with the learned potential PET-MAD and D3 (16 atoms): 65 s on 16 vCPUs (Intel Xeon).", "r²SCAN+rVV10 potentials and edges of a bulk crystal in our DFT code (8 atoms): 8 s on 16 vCPUs (Intel Xeon).", "HSE06 band edges of a bulk crystal in our DFT code (8 atoms): 14 s on 16 vCPUs (Intel Xeon).", "r²SCAN+rVV10 relaxation of a slab in our DFT code, 2 runs (12 to 16 atoms): 20 to 50 s each on 16 vCPUs (Intel Xeon).", "r²SCAN+rVV10 single point of a slab in our DFT code, 2 runs (12 to 16 atoms): 17 to 55 s each on 16 vCPUs (AMD EPYC, Intel Xeon).", "r²SCAN+rVV10 relaxation of a slab in our DFT code (4 atoms): 21 s on 16 vCPUs (Intel Xeon).", "r²SCAN+rVV10 single point of a slab in our DFT code (4 atoms): 30 s on 16 vCPUs (Intel Xeon)."]}